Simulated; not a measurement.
{"formula": "Na6IrO6", "space_group": "R-3", "property": "effective masses", "method": {"name": "r²SCAN without spin–orbit coupling or phonons, as the bare bands' conductivity masses, averaged over each edge's carriers at 300 K", "program": "The DFT code and BoltzTraP2 26.3.1"}, "notes": ["A carrier's mass is the harmonic mean over directions.", "The distance to the next band is the least at one k-point, among the states within 0.1 eV of the edge.", "Spin–orbit coupling on its heavy atoms can change the masses markedly.", "The moments are held in their order, which a real crystal may have lost at 300 K. Another order, even of nearly the same energy, can halve or double a heavy mass.", "The remaining notes are on the crystal's structure and ground state.", "With spin–orbit coupling a gap in r²SCAN is usually too narrow, so it needn't be nearer the real one than the gap without.", "The magnetic orders were compared without spin–orbit coupling, which is strong on Ir, and can change which is lowest.", "r²SCAN can choose the wrong magnetic order, or give one to a crystal that really has none."], "caution": "Some of these results are doubtful; see the notes after them.", "values": {"electron_mass_mₑ": 6.9, "electron_masses_by_direction_mₑ": {"in the ab plane": 7.7, "along c": 5.8}, "electron_density_of_states_mass_mₑ": 9.0, "effective_density_of_conduction_states_at_300_K_per_cm3": 6.7e+20, "distance_to_the_next_conduction_band_of_its_spin_eV": 0.06, "hole_mass_mₑ": 7.2, "hole_masses_by_direction_mₑ": {"in the ab plane": 6.5, "along c": 9.0}, "hole_density_of_states_mass_mₑ": 13, "effective_density_of_valence_states_at_300_K_per_cm3": 1.1e+21, "distance_to_the_next_valence_band_of_its_spin_eV": 0.0}, "structure": {"cell": {"a": 8.842, "c": 7.336}, "sites": [["Na", "18f", 0.0483, 0.2617, 0.6696], ["Ir", "3a", 0, 0, 0], ["O", "18f", 0.0448, 0.1982, 0.1567]], "relaxed_in": "r²SCAN", "starting_structure": "a guess, made by putting other elements into another crystal's structure, and relaxing or resizing it with learned potentials"}, "ground_state": {"method": "r²SCAN", "program": "dft", "energy_above_hull_meV_per_atom": 0, "magnetic_order": "antiferromagnetic"}, "notes_on_the_results": {"notes": ["The gap of these bands, 1.14 eV, is well under HSE06's, 2.36, so their edges may be other states than the real ones, or have other shapes.", "The magnetic cell is twice as large as the crystal's primitive cell. That folds the bands, so the next band can be the same one, brought from another wavevector.", "The remaining notes are on the crystal's structure and ground state.", "Without a U, the gap in r²SCAN of a compound with moments on an open d shell can be several times too narrow."], "on_the_method": {"known_error": "We have no test on magnets or on bands as narrow as its electrons' and holes', whose masses depend strongly on the functional, and whose real carriers often hop as small polarons."}}, "run_times": {"this_property": ["r²SCAN single point with band energies, 5 runs (26 atoms, 162 k-points, spin-polarised): from 10 s (bands at 32 k-points) to 75 s (bands at 244 k-points) on 16 vCPUs, summing to 3.5 min.", "BoltzTraP2, band interpolation and Boltzmann transport (26 atoms, 12 bands, 256 irreducible k-points): 6 s on 4 vCPUs (AMD EPYC).", "Together these used 56 vCPU-minutes."]}}